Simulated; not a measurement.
{"series": "Adsorption of OHx on θ-TaN(0001), with a full layer of NH in the places of the next N, beyond DFT", "what_changes": "the number of H", "about": "These values are gathered from the members' own records, and the series may have further members that aren't given here. A pair of members is compared in the methods that have both. The methods disagree on it if two put it in opposite orders, each by more than any stated margin, and it's otherwise too close to tell if one is within that margin. Signs are counted likewise. A percentage is null where the mean size is within the margin. Agreement between methods doesn't show that they're right.", "quantities": [{"quantity": "adsorption energy, in eV", "methods_and_checks": ["Plane-wave PAW DFT, with one adsorbate in a periodic slab's cell. A learned potential proposed the poses, r²SCAN+rVV10 relaxed the best, and the other functionals took its lowest structure, which they relaxed again on metals and left as it was elsewhere, so another form may be lower in them. Each value is for the lowest structure found in which the adsorbate stays whole, counted from the clean slab and the free adsorbate, and is negative for binding. A member that reacted in every start, or in effect in its lowest structure, is missing. Reactions weren't searched for and no barrier was calculated, so a member with no remark on a lower product may be only metastable too. Members can also differ in their cell, as each one's coverage shows, and unlike surfaces in their slab's thickness and in how fully they're ended. The methods beyond DFT are single points on r²SCAN+rVV10's structures. The RPA takes the whole slab and PBEsol's orbitals, and rSE adds renormalised single excitations. A CCSD(T)-corrected value is RPA+rSE's on the slab, or failing that r²SCAN+rVV10's, plus CCSD(T)'s difference from it on a capped cluster."], "members": [{"member": "O", "note": "1.1 per nm²; O bonded to the surface's Ta at 1.73 Å, with 3 Ta–N bonds of the slab opened; in r²SCAN+rVV10 its class is unchecked against measurements; its own record has a doubt; in RPA its class is unchecked against measurements", "RPA": -4.34, "r²SCAN+rVV10": -5.41, "rev-vdW-DF2": -5.2, "vdW-DF2": -6.14, "RPBE": -5.21}, {"member": "OH", "note": "1.1 per nm²; O bonded to the surface's Ta at 1.96 Å, with 3 Ta–N bonds of the slab opened; the search also met a lower product of a reaction, at -2.51 eV in r²SCAN+rVV10; in r²SCAN+rVV10 its class is unchecked against measurements; its own record has a doubt; in RPA its class is unchecked against measurements", "RPA": -1.46, "r²SCAN+rVV10": -2.09, "rev-vdW-DF2": -2.19, "vdW-DF2": -2.57, "RPBE": -1.91}, {"member": "H2O", "note": "1.1 per nm²; hydrogen-bonded; in r²SCAN+rVV10 its class is unchecked against measurements; in RPA its class is unchecked against measurements", "RPA": -0.21, "r²SCAN+rVV10": -0.32, "rev-vdW-DF2": -0.24, "vdW-DF2": -0.23}], "agreement": {"margin": 0.05, "all methods": {"on_each_member's_sign": {"agree": 3, "disagree": 0}, "on_each_pair's_order": {"agree": 3, "disagree": 0}}, "r²SCAN+rVV10 against RPA": {"on_each_member's_sign": {"agree": 3, "disagree": 0}, "on_each_pair's_order": {"agree": 3, "disagree": 0}, "mean_difference": -0.603, "mean_absolute_difference_as_percent_of_the_mean_size": 30.1, "mean_absolute_difference_in_changes_between_members_as_percent_of_their_mean_size": 23.2}, "rev-vdW-DF2 against RPA": {"on_each_member's_sign": {"agree": 3, "disagree": 0}, "on_each_pair's_order": {"agree": 3, "disagree": 0}, "mean_difference": -0.54, "mean_absolute_difference_as_percent_of_the_mean_size": 27.0, "mean_absolute_difference_in_changes_between_members_as_percent_of_their_mean_size": 20.1}, "vdW-DF2 against RPA": {"on_each_member's_sign": {"agree": 3, "disagree": 0}, "on_each_pair's_order": {"agree": 3, "disagree": 0}, "mean_difference": -0.977, "mean_absolute_difference_as_percent_of_the_mean_size": 48.8, "mean_absolute_difference_in_changes_between_members_as_percent_of_their_mean_size": 43.1}, "RPBE against RPA": {"on_each_member's_sign": {"agree": 2, "disagree": 0}, "on_each_pair's_order": {"agree": 1, "disagree": 0}, "mean_difference": -0.66, "mean_absolute_difference_as_percent_of_the_mean_size": 22.8, "mean_absolute_difference_in_changes_between_members_as_percent_of_their_mean_size": 14.6}}}]}